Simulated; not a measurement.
{"formula": "InAl2B28", "space_group": "P1", "property": "orbital make-up of the electronic states", "method": {"name": "r²SCAN, with Löwdin's projections of the states", "program": "our DFT code", "known_error": "In our tests on 61 crystals, our DFT code and VASP agreed within 0.05 eV on a centre and 1 point on a share nine times in ten, but another choice of orbitals often changes a share by 10 to 60% of itself, and typically moves a centre by 0.1 eV, or by 0.3 for an early metal's d and 0.7 for a metal's p."}, "notes": ["Our DFT code projects the states on free atoms' orbitals, made orthogonal by Löwdin's method, and our own script averages over energy, so counts and shares are approximate.", "A shell's centre is the mean energy of the middle 80% of its filled states, over all its element's atoms, and its marks are the means around their 10% and 90% points. Its count includes its share of the bonds, so a formally empty shell has one too.", "Energies are from the Fermi level, and states are counted down to −17 eV. A shell may have gaps between its marks, so its centre is a mean and needn't be a level. Weight in a distant band can pull a mark far out, and the centre too.", "Densities of states are of both spins, and are converged to about 5%, except beside narrow peaks and in dips. Those at the Fermi level are averaged over about 0.1 eV, so beside a steep edge they take in its tail.", "The rest of the states lies in shells that aren't named, such as most elements' outer s, or in no orbital, as between the atoms.", "These states are calculated without spin–orbit coupling, which would split In 5p."], "values": {"filled_shells": {"In 5s": {"electrons_per_atom": 1.0, "centre_eV": -4.15, "lower_mark_eV": -10.8, "upper_mark_eV": -0.1}, "In 5p": {"electrons_per_atom": 1.0, "centre_eV": -7.4, "lower_mark_eV": -14.0, "upper_mark_eV": -2.9}, "Al 3p": {"electrons_per_atom": 1.3, "centre_eV": -8.39, "lower_mark_eV": -14.1, "upper_mark_eV": -3.1}, "B 2p": {"electrons_per_atom": 2.4, "centre_eV": -5.78, "lower_mark_eV": -12.1, "upper_mark_eV": -2.1}}, "states_at_the_fermi_level_per_eV_per_atom": 0.051, "mean_states_per_eV_per_atom_in_ranges_from_the_fermi_level": {"−1.5 to 0 eV": 0.068, "−0.3 to 0 eV": 0.073, "0 to 0.3 eV": 0.059, "0 to 1.5 eV": 0.055}, "shares_at_the_fermi_level_percent": {"B 2p": 44, "In 5s": 33, "Al 3p": 4, "In 5p": 2, "the rest": 16}, "states_at_the_fermi_level_per_eV_per_atom_of_its_element": {"In 5s": 0.53, "In 5p": 0.035, "Al 3p": 0.034, "B 2p": 0.025}}, "structure": {"cell": {"a": 7.203, "b": 7.225, "c": 10.982, "alpha": 102.82, "beta": 101.19, "gamma": 111.35}, "sites": [["In", "1a", -0.0013, -0.006, -0.0028], ["In", "1a", 0.2043, 0.4801, 0.2728], ["Al", "1a", 0.5581, 0.1809, 0.6183], ["Al", "1a", 0.582, 0.4682, 0.8856], ["Al", "1a", 0.6125, 0.7595, 0.1487], ["Al", "1a", 0.9376, 0.5206, 0.5781], ["B", "1a", 0.1923, 0.25, 0.433], ["B", "1a", 0.194, 0.5948, 0.7739], ["B", "1a", 0.1925, 0.0937, 0.274], ["B", "1a", 0.1956, 0.7522, 0.9312], ["B", "1a", 0.2139, 0.1076, 0.5481], ["B", "1a", 0.2155, 0.3562, 0.7977], ["B", "1a", 0.2172, 0.6083, 0.0472], ["B", "1a", 0.2223, 0.8642, 0.299], ["B", "1a", 0.23, 0.3664, 0.9651], ["B", "1a", 0.2355, 0.8709, 0.4667], ["B", "1a", 0.3482, 0.6053, 0.9265], ["B", "1a", 0.3526, 0.1111, 0.4241], ["B", "1a", 0.3624, 0.2737, 0.708], ["B", "1a", 0.3626, 0.6733, 0.6777], ["B", "1a", 0.3667, 0.5182, 0.5238], ["B", "1a", 0.3635, 0.7775, 0.2087], ["B", "1a", 0.3697, 0.0158, 0.0238], ["B", "1a", 0.371, 0.1768, 0.1834], ["B", "1a", 0.3994, 0.2822, 0.0499], ["B", "1a", 0.4024, 0.7863, 0.5499], ["B", "1a", 0.5047, 0.0149, 0.179], ["B", "1a", 0.5061, 0.5133, 0.6769], ["B", "1a", 0.5546, 0.1848, 0.9674], ["B", "1a", 0.5582, 0.9361, 0.7193], ["B", "1a", 0.5583, 0.436, 0.2187], ["B", "1a", 0.564, 0.6933, 0.4705], ["B", "1a", 0.5624, 0.1729, 0.8075], ["B", "1a", 0.5671, 0.6742, 0.3112], ["B", "1a", 0.6186, 0.7804, 0.9589], ["B", "1a", 0.6228, 0.5216, 0.5492], ["B", "1a", 0.6224, 0.7661, 0.7973], ["B", "1a", 0.6263, 0.0199, 0.0499], ["B", "1a", 0.6277, 0.2836, 0.459], ["B", "1a", 0.6301, 0.2682, 0.3001], ["B", "1a", 0.679, 0.4395, 0.092], ["B", "1a", 0.6836, 0.9453, 0.5893], ["B", "1a", 0.7844, 0.1704, 0.2189], ["B", "1a", 0.7872, 0.6776, 0.7178], ["B", "1a", 0.8169, 0.2783, 0.085], ["B", "1a", 0.8206, 0.1857, 0.5561], ["B", "1a", 0.8186, 0.4379, 0.2442], ["B", "1a", 0.822, 0.6792, 0.0601], ["B", "1a", 0.8182, 0.9417, 0.7443], ["B", "1a", 0.8214, 0.7851, 0.5883], ["B", "1a", 0.8333, 0.3493, 0.8393], ["B", "1a", 0.8347, 0.849, 0.3457], ["B", "1a", 0.9512, 0.0866, 0.3031], ["B", "1a", 0.9566, 0.592, 0.8019], ["B", "1a", 0.9648, 0.098, 0.4694], ["B", "1a", 0.9677, 0.5943, 0.9684], ["B", "1a", 0.9678, 0.3475, 0.7208], ["B", "1a", 0.9702, 0.8477, 0.2231], ["B", "1a", 0.9898, 0.2055, 0.8338], ["B", "1a", 0.9903, 0.3639, 0.992], ["B", "1a", 0.9933, 0.7065, 0.3371], ["B", "1a", 0.9957, 0.8597, 0.495]], "relaxed_in": "r²SCAN", "starting_structure": "a guess, made by putting other elements into another crystal's structure, and relaxing or resizing it with learned potentials"}, "ground_state": {"method": "r²SCAN", "program": "our DFT code", "energy_above_hull_meV_per_atom": 9, "magnetic_order": "none"}, "notes_on_the_results": {"notes": ["Within 1.5 eV of the Fermi level the density of states, per eV and atom and averaged over about 0.1 eV, is highest (0.20) at −1.45 eV. Unaveraged, it is under 0.002, as in a gap or a very light band, from about −0.97 to −0.47 eV.", "The remaining notes are on the crystal's structure and ground state.", "The ground state's Fermi level lies about 0.5 eV above a gap of about 0.5 eV, with 2 electrons between them for every 62 atoms."]}, "run_times": {"this_property": ["Our DFT code, r²SCAN single point with density of states (62 atoms, 144 k-points, 847-point k-mesh for the density of states): 21 min on 16 vCPUs (AMD EPYC)."]}}